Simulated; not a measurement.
{"property": "segregation of a dopant, solute or vacancy to a planar fault", "host": "ZnSe", "host_structure": "zinc-blende", "fault": "coherent twin boundary on (1 1 1)", "guest": "Be on a site of Zn, neutral", "series": ["Guests on sites of Zn at the coherent twin boundary on (1 1 1) in zinc-blende ZnSe"], "definition": "A segregation energy is that of the cell with the guest at a site, less that with it at the reference, 7.8 Å from the fault's middle. A negative one means that the fault binds the guest. The twin is a rotated one, which keeps the crystal's polarity. The record is for this charge alone, which needn't be the stable one.", "method": "r²SCAN, with plane waves and PAW, in a fixed periodic cell of 240 sites, in which the faults lie 16 Å apart and the guest 13.9 Å from its images. The learned potential PET-MAD, which knows no charge, relaxed 20 starts, with the guest or its neighbours pushed off each site. r²SCAN relaxed every atom, from each ideal site, shaken and without symmetry. The plane waves faded out smoothly about a cutoff of 450 eV, with Gaussian smearing of 0.01 eV, and energies are taken to zero width. The k-mesh was 2×2×1, shifted off Γ. The DFT code's search for lower electronic states ran on each final structure, and included magnetic ones. HSE06 and PBEsol repeated the main sites as single points on r²SCAN's structures, at 300 and 300 eV. The structures were scaled by 0.994 for PBEsol, which brings the pure host to that functional's own volume. There is no spin–orbit coupling, and no vibration or temperature. Neighbours are listed out to 2.99 Å, or to 1.22 times the nearest one's distance if that is more.", "known_errors": "No segregation energy has been checked against a measurement. Wider or longer cells moved ten guests' energies by 0.003 eV (3%) on average, and at most by 0.019. A search with about three times the starts, and harder shakes, changed one of 32 cases drawn at random by over 0.01 eV: an interstitial H, by 0.08. None of those guests had a lone pair.", "segregation_energy_on_the_site_nearest_the_fault's_middle_eV": {"r2SCAN": 0.017, "HSE06": 0.018, "PBEsol": 0.016}, "agreement": "The methods agree on the sign. They span 0.002, or 12% of their mean size.", "lowest_site_near_the_fault": {"height_ang": 2.05, "segregation_energy_eV": {"r2SCAN": -0.001, "HSE06": -0.002, "PBEsol": -0.003}}, "sites": [{"height_ang": -1.23, "segregation_energy_eV": {"r2SCAN": 0.017, "HSE06": 0.018, "PBEsol": 0.016}, "r2SCAN": {"without_the_guest": {"stacking": "hexagonal", "neighbours_ang": "4 Se at 2.456", "bader_charge_e": 0.84}, "neighbours_ang": "3 Se at 2.287, 1 Se at 2.294", "move_off_the_site_ang": 0.0, "bader_charge_e": 1.64, "gap_on_a_mesh_that_misses_the_band_edges_eV": 2.54}}, {"height_ang": 2.05, "segregation_energy_eV": {"r2SCAN": -0.001, "HSE06": -0.002, "PBEsol": -0.003}, "r2SCAN": {"without_the_guest": {"stacking": "cubic", "neighbours_ang": "4 Se at 2.454", "bader_charge_e": 0.84}, "neighbours_ang": "4 Se at 2.285", "move_off_the_site_ang": 0.0, "bader_charge_e": 1.64, "gap_on_a_mesh_that_misses_the_band_edges_eV": 2.54}}, {"height_ang": -4.51, "segregation_energy_eV": {"r2SCAN": 0.001}, "r2SCAN": {"without_the_guest": {"stacking": "cubic", "neighbours_ang": "4 Se at 2.454", "bader_charge_e": 0.84}, "neighbours_ang": "4 Se at 2.285", "move_off_the_site_ang": 0.0, "bader_charge_e": 1.64, "gap_on_a_mesh_that_misses_the_band_edges_eV": 2.54}}, {"height_ang": 5.32, "segregation_energy_eV": {"r2SCAN": 0.0}, "r2SCAN": {"without_the_guest": {"stacking": "cubic", "neighbours_ang": "4 Se at 2.454", "bader_charge_e": 0.84}, "neighbours_ang": "4 Se at 2.285", "move_off_the_site_ang": 0.0, "bader_charge_e": 1.64, "gap_on_a_mesh_that_misses_the_band_edges_eV": 2.54}}, {"height_ang": -7.78, "role": "the reference", "stands_at_eV": 0.0, "r2SCAN": {"without_the_guest": {"stacking": "cubic", "neighbours_ang": "4 Se at 2.454", "bader_charge_e": 0.84}, "neighbours_ang": "4 Se at 2.285", "move_off_the_site_ang": 0.0, "bader_charge_e": 1.64, "gap_on_a_mesh_that_misses_the_band_edges_eV": 2.55}}], "change_in_the_fault's_energy_for_each_percent_of_those_sites_mJ_per_m2": {"about": "It's an estimate for dilute guests spread at random, with no segregation. One part sums the energies on the 3 atomic planes of Zn nearest the fault, and is uncertain by about 0.2, from the reference alone. The other is from the fault's own stress, as each per cent changes the lattice by −0.09%, taken as alike along all axes.", "r2SCAN": 0.1, "its_parts": {"from_the_sites": 0.2, "from_the_lattice": -0.1}}, "relaxation_volume_at_the_reference_from_the_cell's_pressure_r2SCAN_ang3": -12.2, "clean_fault_r2SCAN": {"energy_mJ_per_m2": 9.2, "expansion_along_the_normal_ang": 0.012, "volume_for_each_site_ang3": 22.76}, "perfect_crystal_r2SCAN": {"space_group": "F-43m (216)", "unstrained_cell_to_which_the_indices_refer": {"a_ang": 5.667, "b_ang": 5.667, "c_ang": 5.667, "alpha": 90.0, "beta": 90.0, "gamma": 90.0}, "bulk_modulus_at_fixed_shape_and_sites_GPa": 65, "unstrained_gap_eV": 1.88}, "structures_r2SCAN": {"about": "The atoms are those nearest the guest, in Å from it, with z along the fault's normal.", "cell_ang": [[12.021, -6.94, 0.0], [0.0, 13.88, 0.0], [0.0, 0.0, 32.739]], "at_a_height_of_-1.23_ang": ["Be 0.000 0.000 0.000", "Se 1.867 1.078 -0.762", "Se 0.000 -2.156 -0.762", "Se -1.867 1.078 -0.762", "Se 0.000 0.000 2.294", "Zn 1.976 1.141 -3.227", "Zn 0.000 -2.282 -3.227", "Zn -1.977 1.141 -3.227", "Zn 1.973 3.430 0.002", "Zn 3.957 -0.006 0.002", "Zn -1.984 -3.424 0.002", "Zn 1.984 -3.424 0.002", "Zn -3.957 -0.006 0.002", "Zn -1.973 3.430 0.002", "Zn 1.977 1.141 3.237", "Zn 0.000 -2.283 3.237", "Zn -1.977 1.141 3.237"], "at_the_reference": ["Be 0.000 0.000 0.000", "Se 0.000 0.000 2.282", "Se 1.867 1.078 -0.760", "Se 0.000 -2.156 -0.760", "Se -1.867 1.078 -0.759", "Zn -1.977 -1.142 3.223", "Zn 1.977 -1.142 3.223", "Zn 0.000 2.283 3.223", "Zn 1.976 1.141 -3.225", "Zn 0.000 -2.282 -3.225", "Zn -1.976 1.141 -3.225", "Zn 1.977 3.429 -0.002", "Zn 3.958 -0.002 -0.002", "Zn -1.981 -3.426 -0.002", "Zn 1.981 -3.426 -0.002", "Zn -3.958 -0.002 -0.002", "Zn -1.977 3.429 -0.002"]}, "run_times": ["r²SCAN relaxation of the perfect crystal, in the DFT code (2 atoms): 9 s on 8 vCPUs (AMD EPYC).", "r²SCAN relaxation of a fault, with single points of it and of the perfect crystal, in the DFT code (20 atoms): 309 s on 16 vCPUs (Intel Xeon).", "a search of a guest's sites and forms on the learned potential PET-MAD (240 atoms): 89 s on 16 vCPUs (AMD EPYC).", "r²SCAN runs of the wide cell without a guest, in the DFT code, 2 runs (240 atoms): 78 to 770 s each on 16 vCPUs (AMD EPYC, Intel Xeon).", "r²SCAN relaxation and single point of a guest at one site, in the DFT code, 5 runs (240 atoms): 1,131 to 1,874 s each on 16 vCPUs (AMD EPYC, Intel Xeon).", "HSE06 single points on r²SCAN's structures, in the DFT code (240 atoms): 137 s on one H100.", "PBEsol search for the perfect crystal's volume, in the DFT code (2 atoms): 4 s on 8 vCPUs (AMD EPYC).", "PBEsol single points on r²SCAN's structures, in the DFT code, 3 runs (240 atoms): 421 to 511 s each on 16 vCPUs (AMD EPYC 9755, Intel Xeon 6975P-C)."]}